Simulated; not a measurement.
{"property": "segregation of a dopant, solute or vacancy to a planar fault", "host": "ZnTe", "host_structure": "zinc-blende", "fault": "coherent twin boundary on (1 1 1)", "guest": "N on a site of Te, at a charge of −1", "series": ["Guests on sites of Te at the coherent twin boundary on (1 1 1) in zinc-blende ZnTe"], "definition": "A segregation energy is that of the cell with the guest at a site, less that with it at the reference, 8.4 Å from the fault's middle. A negative one means that the fault binds the guest. The twin is a rotated one, which keeps the crystal's polarity. The cell has a uniform background of opposite charge, and no free carriers. The record is for this charge alone, which needn't be the stable one. The fault is polar: in r²SCAN an electron's potential energy steps by −0.009 eV across it, as the height rises towards the cation face. So a negative guest lies 0.009 eV higher anywhere below the fault, until free carriers screen the step. Its energies are shifted to count from the crystal on the other side, with the repeated cell's own field taken out. Every method takes r²SCAN's step, so they agree more than they otherwise would.", "method": "r²SCAN, with plane waves and PAW, in a fixed periodic cell of 240 sites, in which the faults lie 18 Å apart and the guest 15.0 Å from its images. The learned potential PET-MAD, which knows no charge, relaxed 20 starts, with the guest or its neighbours pushed off each site. r²SCAN relaxed every atom, from each ideal site, shaken and without symmetry. The plane waves faded out smoothly about a cutoff of 510 eV, with Gaussian smearing of 0.01 eV, and energies are taken to zero width. The k-mesh was 2×2×1, shifted off Γ. The DFT code's search for lower electronic states ran on each final structure, and included magnetic ones. HSE06 and PBEsol repeated the main sites as single points on r²SCAN's structures, at 480 and 480 eV. The structures were scaled by 0.992 for PBEsol, which brings the pure host to that functional's own volume. There is no spin–orbit coupling, and no vibration or temperature. Neighbours are listed out to 3.23 Å, or to 1.22 times the nearest one's distance if that is more.", "known_errors": "No segregation energy has been checked against a measurement. Wider or longer cells moved ten guests' energies by 0.003 eV (3%) on average, and at most by 0.019. A search with about three times the starts, and harder shakes, changed one of 32 cases drawn at random by over 0.01 eV: an interstitial H, by 0.08. None of those guests had a lone pair.", "segregation_energy_on_the_site_nearest_the_fault's_middle_eV": {"r2SCAN": 0.039, "HSE06": 0.028, "PBEsol": 0.033}, "agreement": "The methods agree on the sign. They span 0.011, or 33% of their mean size.", "lowest_site_near_the_fault": {"height_ang": 4.86, "segregation_energy_eV": {"r2SCAN": 0.006, "HSE06": 0.005, "PBEsol": 0.005}}, "sites": [{"height_ang": 1.33, "segregation_energy_eV": {"r2SCAN": 0.039, "HSE06": 0.028, "PBEsol": 0.033}, "r2SCAN": {"without_the_guest": {"stacking": "hexagonal", "neighbours_ang": "3 Zn at 2.649, 1 Zn at 2.657", "bader_charge_e": -0.61}, "neighbours_ang": "4 Zn at 1.984", "move_off_the_site_ang": 0.0, "bader_charge_e": -1.45, "gap_on_a_mesh_that_misses_the_band_edges_eV": 2.08}}, {"height_ang": -2.22, "segregation_energy_eV": {"r2SCAN": 0.026, "HSE06": 0.024, "PBEsol": 0.027}, "r2SCAN": {"without_the_guest": {"stacking": "cubic", "neighbours_ang": "4 Zn at 2.648", "bader_charge_e": -0.61}, "neighbours_ang": "4 Zn at 1.983", "move_off_the_site_ang": 0.0, "bader_charge_e": -1.45, "gap_on_a_mesh_that_misses_the_band_edges_eV": 2.08}}, {"height_ang": 4.86, "segregation_energy_eV": {"r2SCAN": 0.006, "HSE06": 0.005, "PBEsol": 0.005}, "r2SCAN": {"without_the_guest": {"stacking": "cubic", "neighbours_ang": "4 Zn at 2.647", "bader_charge_e": -0.61}, "neighbours_ang": "4 Zn at 1.983", "move_off_the_site_ang": 0.01, "bader_charge_e": -1.45, "gap_on_a_mesh_that_misses_the_band_edges_eV": 2.08}}, {"height_ang": -5.75, "segregation_energy_eV": {"r2SCAN": 0.008}, "r2SCAN": {"without_the_guest": {"stacking": "cubic", "neighbours_ang": "4 Zn at 2.648", "bader_charge_e": -0.61}, "neighbours_ang": "4 Zn at 1.983", "move_off_the_site_ang": 0.0, "bader_charge_e": -1.45, "gap_on_a_mesh_that_misses_the_band_edges_eV": 2.09}}, {"height_ang": 8.39, "role": "the reference", "stands_at_eV": 0.0, "r2SCAN": {"without_the_guest": {"stacking": "cubic", "neighbours_ang": "4 Zn at 2.648", "bader_charge_e": -0.61}, "neighbours_ang": "4 Zn at 1.983", "move_off_the_site_ang": 0.0, "bader_charge_e": -1.45, "gap_on_a_mesh_that_misses_the_band_edges_eV": 2.1}}], "clean_fault_r2SCAN": {"energy_mJ_per_m2": 10.8, "expansion_along_the_normal_ang": 0.017, "volume_for_each_site_ang3": 28.6}, "perfect_crystal_r2SCAN": {"space_group": "F-43m (216)", "unstrained_cell_to_which_the_indices_refer": {"a_ang": 6.114, "b_ang": 6.114, "c_ang": 6.114, "alpha": 90.0, "beta": 90.0, "gamma": 90.0}, "bulk_modulus_at_fixed_shape_and_sites_GPa": 50, "unstrained_gap_eV": 1.8}, "structures_r2SCAN": {"about": "The atoms are those nearest the guest, in Å from it, with z along the fault's normal.", "cell_ang": [[12.97, -7.488, 0.0], [0.0, 14.977, 0.0], [0.0, 0.0, 35.335]], "at_a_height_of_1.33_ang": ["N 0.000 0.000 0.000", "Zn 1.620 0.936 0.657", "Zn 0.000 -1.871 0.657", "Zn -1.620 0.936 0.657", "Zn 0.000 0.000 -1.985", "Te 2.101 1.213 3.382", "Te 0.000 -2.425 3.382", "Te -2.100 1.213 3.382", "Te 2.074 1.198 -3.414", "Te 0.000 -2.395 -3.414", "Te -2.074 1.198 -3.414", "Te 2.097 3.615 0.018", "Te -2.083 -3.623 0.018", "Te -4.179 0.008 0.019", "Te 4.180 0.008 0.018", "Te 2.083 -3.624 0.018", "Te -2.097 3.616 0.018"], "at_the_reference": ["N 0.000 0.000 0.000", "Zn -0.001 0.000 -1.981", "Zn 1.621 0.936 0.656", "Zn 0.000 -1.872 0.656", "Zn -1.621 0.936 0.656", "Te -2.071 -1.196 -3.403", "Te 2.071 -1.195 -3.403", "Te 0.000 2.391 -3.403", "Te 2.101 1.212 3.383", "Te -2.101 1.212 3.383", "Te 0.000 -2.426 3.383", "Te 2.104 3.612 0.019", "Te 4.180 0.016 0.019", "Te -2.076 -3.628 0.019", "Te 2.076 -3.628 0.019", "Te -4.180 0.016 0.019", "Te -2.104 3.612 0.019"]}, "run_times": ["r²SCAN relaxation of the perfect crystal, in the DFT code (2 atoms): 9 s on 8 vCPUs (AMD EPYC).", "r²SCAN relaxation of a fault, with single points of it and of the perfect crystal, in the DFT code, 2 runs (20 to 40 atoms): 104 to 826 s each on 16 vCPUs (Intel Xeon).", "a search of a guest's sites and forms on the learned potential PET-MAD (240 atoms): 118 s on 16 vCPUs (Intel Xeon).", "r²SCAN runs of the wide cell without a guest, in the DFT code, 2 runs (240 atoms): 79 to 395 s each on 16 vCPUs (AMD EPYC).", "r²SCAN relaxation and single point of a guest at one site, in the DFT code, 5 runs (240 atoms): 812 to 3,280 s each on 32 vCPUs (AMD EPYC, Intel Xeon).", "HSE06 single points on r²SCAN's structures, in the DFT code (240 atoms): 298 s on one H100.", "PBEsol search for the perfect crystal's volume, in the DFT code (2 atoms): 5 s on 8 vCPUs (AMD EPYC).", "PBEsol single points on r²SCAN's structures, in the DFT code, 4 runs (240 atoms): 20 s each on one H100."]}